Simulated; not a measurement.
{"series": "Reactions of InH(CH3)2 in the gas: exchange at In–CH3", "what_changes": "the other molecule", "about": "These values are gathered from the members' own records, and the series may have further members that aren't given here. A pair of members is compared in the methods that have both. The methods disagree on it if two put it in opposite orders, each by more than any stated margin, and it's otherwise too close to tell if one is within that margin. Signs are counted likewise. A percentage is null where the mean size is within the margin. Agreement between methods doesn't show that they're right.", "quantities": [{"quantity": "the reaction's enthalpy at 298 K, in kJ/mol", "methods_and_checks": ["Single points in def2-TZVPD in PySCF, on ωB97X-D3(BJ) structures (or in a few cases ωB97X-V's) that the learned potential OrbMol-v2 proposed, with harmonic thermal terms. Each is one reaction of free molecules in the gas, which was listed by rule, and the pair may react faster in another way. Against measurements on small molecules, ωB97M-V missed three of our five marks. Its reaction enthalpies are off by 7 kJ/mol on average (8%) in 27 cases with no transition metal, which passed, and by 20 (24%) in 14 with one, which missed. Its 16 rates of abstraction are off threefold on average, which passed. Its 12 other rates are off twentyfold, and their changes between like cases by 106%, which missed. The worst are its only two of transition metals: Ti(NMe2)4 with NH3 is ten million times too slow, for no known reason, and Fe(CO)4 with H2, which changes spin, 20,000 times too fast. Its 20 activation energies are off by 7 kJ/mol (42%), which missed. In that order CCSD(T), which lacks that Ti case, is off by 6%, 16%, elevenfold, eightfold and 21%. Four more cases have no calculated rate. Nearly all the rates are of silanes and germanes, and none is of Mo, W, Ru, Rh or Ir, nor of an exchange between centres, a silylation, an addition to an oxo or a transfer of O."], "members": [{"member": "InH(CH3)2 + AlH3 → InH2(CH3) + AlH2(CH3)", "ωB97M-V": -25.4, "PW6B95-D3(BJ)": -24.3, "PBE0-D3(BJ)": -25.5, "r²SCAN-D4": -27.4}, {"member": "InH(CH3)2 + BH3 → InH2(CH3) + BH2CH3", "ωB97M-V": -37.1, "PW6B95-D3(BJ)": -37.1, "PBE0-D3(BJ)": -39.6, "r²SCAN-D4": -40.0}, {"member": "InH(CH3)2 + H2 → InH2(CH3) + CH4", "ωB97M-V": -38.3, "PW6B95-D3(BJ)": -38.5, "PBE0-D3(BJ)": -38.8, "r²SCAN-D4": -36.7}, {"member": "InH(CH3)2 + SiH4 → InH2(CH3) + SiH3CH3", "ωB97M-V": -21.7, "PW6B95-D3(BJ)": -19.9, "PBE0-D3(BJ)": -22.0, "r²SCAN-D4": -21.9}], "agreement": {"margin": 4.0, "all methods": {"on_each_member's_sign": {"agree": 4, "disagree": 0}, "on_each_pair's_order": {"agree": 4, "disagree": 0, "too_close_to_tell": 2}}, "PW6B95-D3(BJ) against ωB97M-V": {"on_each_member's_sign": {"agree": 4, "disagree": 0}, "on_each_pair's_order": {"agree": 4, "disagree": 0, "too_close_to_tell": 2}, "mean_difference": 0.675, "mean_absolute_difference_as_percent_of_the_mean_size": 2.5, "mean_absolute_difference_in_changes_between_members_as_percent_of_their_mean_size": 11.5}, "PBE0-D3(BJ) against ωB97M-V": {"on_each_member's_sign": {"agree": 4, "disagree": 0}, "on_each_pair's_order": {"agree": 4, "disagree": 0, "too_close_to_tell": 2}, "mean_difference": -0.85, "mean_absolute_difference_as_percent_of_the_mean_size": 2.8, "mean_absolute_difference_in_changes_between_members_as_percent_of_their_mean_size": 12.0}, "r²SCAN-D4 against ωB97M-V": {"on_each_member's_sign": {"agree": 4, "disagree": 0}, "on_each_pair's_order": {"agree": 4, "disagree": 0, "too_close_to_tell": 2}, "mean_difference": -0.875, "mean_absolute_difference_as_percent_of_the_mean_size": 5.5, "mean_absolute_difference_in_changes_between_members_as_percent_of_their_mean_size": 24.9}}}, {"quantity": "the enthalpy of the fastest path's highest saddle over the free reactants at 298 K, in kJ/mol", "methods_and_checks": ["Single points in def2-TZVPD in PySCF, on ωB97X-D3(BJ) structures (or in a few cases ωB97X-V's) that the learned potential OrbMol-v2 proposed, with harmonic thermal terms. Each is one reaction of free molecules in the gas, which was listed by rule, and the pair may react faster in another way. Against measurements on small molecules, ωB97M-V missed three of our five marks. Its reaction enthalpies are off by 7 kJ/mol on average (8%) in 27 cases with no transition metal, which passed, and by 20 (24%) in 14 with one, which missed. Its 16 rates of abstraction are off threefold on average, which passed. Its 12 other rates are off twentyfold, and their changes between like cases by 106%, which missed. The worst are its only two of transition metals: Ti(NMe2)4 with NH3 is ten million times too slow, for no known reason, and Fe(CO)4 with H2, which changes spin, 20,000 times too fast. Its 20 activation energies are off by 7 kJ/mol (42%), which missed. In that order CCSD(T), which lacks that Ti case, is off by 6%, 16%, elevenfold, eightfold and 21%. Four more cases have no calculated rate. Nearly all the rates are of silanes and germanes, and none is of Mo, W, Ru, Rh or Ir, nor of an exchange between centres, a silylation, an addition to an oxo or a transfer of O."], "members": [{"member": "InH(CH3)2 + H2 → InH2(CH3) + CH4", "ωB97M-V": 143.4, "PW6B95-D3(BJ)": 140.5, "PBE0-D3(BJ)": 127.3, "r²SCAN-D4": 122.9}, {"member": "InH(CH3)2 + SiH4 → InH2(CH3) + SiH3CH3", "ωB97M-V": 124.3, "PW6B95-D3(BJ)": 118.7, "PBE0-D3(BJ)": 112.2, "r²SCAN-D4": 110.4}], "agreement": {"margin": 4.0, "all methods": {"on_each_member's_sign": {"agree": 2, "disagree": 0}, "on_each_pair's_order": {"agree": 1, "disagree": 0}}, "PW6B95-D3(BJ) against ωB97M-V": {"on_each_member's_sign": {"agree": 2, "disagree": 0}, "on_each_pair's_order": {"agree": 1, "disagree": 0}, "mean_difference": -4.25, "mean_absolute_difference_as_percent_of_the_mean_size": 3.2, "mean_absolute_difference_in_changes_between_members_as_percent_of_their_mean_size": 14.1}, "PBE0-D3(BJ) against ωB97M-V": {"on_each_member's_sign": {"agree": 2, "disagree": 0}, "on_each_pair's_order": {"agree": 1, "disagree": 0}, "mean_difference": -14.1, "mean_absolute_difference_as_percent_of_the_mean_size": 10.5, "mean_absolute_difference_in_changes_between_members_as_percent_of_their_mean_size": 20.9}, "r²SCAN-D4 against ωB97M-V": {"on_each_member's_sign": {"agree": 2, "disagree": 0}, "on_each_pair's_order": {"agree": 1, "disagree": 0}, "mean_difference": -17.2, "mean_absolute_difference_as_percent_of_the_mean_size": 12.9, "mean_absolute_difference_in_changes_between_members_as_percent_of_their_mean_size": 34.6}}}]}